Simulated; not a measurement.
{"reaction": "GeH4 + TiCl4 → GeH3Cl + TiHCl3", "what": "Exchange of ligands in the gas: H on Ge changes places with Cl on the Ti of TiCl4.", "about": "One reaction of two uncharged molecules in the gas. The first is a precursor for atomic layer or chemical vapour deposition, a fragment of one or the product of its earlier exchanges, and the other a co-reactant, etchant, by-product or radical that it may meet. Such reactions run where doses overlap, and are only analogues of those on a surface. The reaction was listed by rule, so the same pair may react faster in another way, and its molecules may never have been made. Each is taken as a monomer, though some, such as BH3 and many of Al's, dimerise. Formulas show which atoms are joined, and no multiple bonds.", "method": {"program": "PySCF 2.15.1, in Gaussian basis sets with density fitting. Elements beyond Kr have scalar-relativistic core potentials, and lighter ones no relativity.", "search": "The learned potential OrbMol-v2 searched each molecule's shapes, conformers and spins. It sought the path from random guesses with the bonds half made, and by drawing the free molecules together, and followed each saddle down on both sides. Isomers of one complex are taken to interconvert freely.", "structures": "The lowest few forms of each molecule and the lowest path's saddles were relaxed in ωB97X-D3(BJ), in def2-TZVP with def2-SVP on C and H. So were that path's intermediates, and the reactants' complex and the deepest one where the potential binds them by over 34 kJ/mol, in one whole spin. That functional also gave the harmonic vibrations (by finite differences), the dipoles, the Mayer bond orders and the Hirshfeld charges, whose free atoms are spherical, spin-restricted Hartree–Fock ones.", "energies": "Single points on those structures in def2-TZVPD, with no counterpoise correction. ωB97M-V is the main method, and each molecule has the spin that is lowest in it. Open shells are unrestricted, and so is a singlet saddle, pair's complex or molecule with a partly filled d shell, where ωB97X-D3(BJ) finds that lower. Those states were tested for stability only in that functional, from which the others start. The d⁰ molecules of Cr, Ru and Os were tested too, unless a doubt says otherwise, but are taken as open shells only where all four functionals prefer that by 8 kJ/mol or more, since exact exchange favours it. Other singlet molecules are restricted and untested. r²SCAN has no exact exchange, and usually puts barriers too low. Spin–orbit coupling is left out, but for the levels of free O, OH and halogen atoms, which are from separate first-order PBE0 runs in our DFT code.", "CCSD(T)": "On restricted Hartree–Fock orbitals with a frozen core, in def2-TZVPP, plus MP2's change on going to def2-QZVPP. It isn't extrapolated to a complete basis. Transition metals' outer s and p shells, and the d shells of Ga to Br and In to I, are correlated in these valence bases with no counterpoise correction, which overbinds their saddles and complexes (by up to 26 kJ/mol, or 39%, in a few tests in MP2).", "thermal_terms": "Ideal gases at 1 bar, of rigid rotors with unscaled harmonic vibrations, each in one conformer. The entropy of modes under about 100 cm⁻¹ is damped by Grimme's formula. All the methods share these terms.", "rates": "Transition-state theory from the free reactants over each saddle, with Eckart's tunnelling. That is in series with their meeting, as hard spheres 5 Å across, and with the products' parting, by detailed balance with such a meeting (or for a single product, with its falling apart at kT/h). They're forward rates, in the limit of high pressure, with any complex in a steady state. An error of 10 kJ/mol changes one eightfold at 300 °C. The shared entropies' error can be tenfold too, and isn't in the spread."}, "known_errors": ["Against measurements on small molecules, ωB97M-V missed three of our five marks. Its reaction enthalpies are off by 7 kJ/mol on average (8%) in 27 cases with no transition metal, which passed, and by 20 (24%) in 14 with one, which missed. Its 16 rates of abstraction are off threefold on average, which passed. Its 12 other rates are off twentyfold, and their changes between like cases by 106%, which missed. The worst are its only two of transition metals: Ti(NMe2)4 with NH3 is ten million times too slow, for no known reason, and Fe(CO)4 with H2, which changes spin, 20,000 times too fast. Its 20 activation energies are off by 7 kJ/mol (42%), which missed. In that order CCSD(T), which lacks that Ti case, is off by 6%, 16%, elevenfold, eightfold and 21%. Four more cases have no calculated rate. Nearly all the rates are of silanes and germanes, and none is of Mo, W, Ru, Rh or Ir, nor of an exchange between centres, a silylation, an addition to an oxo or a transfer of O.", "In 47 random cases with a rate, most of them small, a separate search from other random starts gave one over ten times higher in 1 (2%), by 300,000 times, and over ten times lower in 2.", "DFT refines only the potential's lowest saddle for a stage, unless that fails. "], "molecules": {"GeH4": {"spin": "singlet", "reacting_bonds": ["Ge–H 1.53 Å, order 0.96"], "charges_e": ["Ge +0.24"], "dipole_D": 0.0, "symmetry_number": 12}, "TiCl4": {"spin": "singlet", "reacting_bonds": ["Ti–Cl 2.16 Å, order 1.20"], "dipole_D": 0.0, "symmetry_number": 12}, "GeH3Cl": {"spin": "singlet", "reacting_bonds": ["Ge–Cl 2.15 Å, order 1.01"], "charges_e": ["Ge +0.33"], "dipole_D": 2.04, "symmetry_number": 3}, "TiHCl3": {"spin": "singlet", "reacting_bonds": ["Ti–H 1.65 Å, order 0.97"], "dipole_D": 0.0, "symmetry_number": 3}}, "reaction_enthalpy_at_298_K_kJ_mol": {"ωB97M-V": 94.7, "PW6B95-D3(BJ)": 106.8, "PBE0-D3(BJ)": 108.5, "r²SCAN-D4": 121.5, "CCSD(T)": 110.0, "range": "26.8 kJ/mol, 25% of their mean size", "signs": "agree"}, "of_which_zero_point_kJ_mol": -0.6, "reaction_entropy_at_298_K_J_mol_K": 31.2, "ωB97M-V_reaction_free_energy_at_1_bar_kJ_mol": {"100 °C": 83.0, "200 °C": 79.7, "300 °C": 76.4, "400 °C": 73.1}, "paths": [{"whole_spin": "singlet", "tries": 192, "path": "The lowest found. A lower one may exist.", "stages": [{"saddle_between": "the reactants' complex and the products' complex, by descents in DFT", "imaginary_mode_cm-1": "262i", "enthalpy_over_the_free_reactants_at_298_K_kJ_mol": {"ωB97M-V": 142.0, "PW6B95-D3(BJ)": 134.3, "PBE0-D3(BJ)": 132.1, "r²SCAN-D4": 140.5, "CCSD(T)": 146.7, "range": "14.6 kJ/mol, 10% of their mean size", "signs": "agree"}, "of_which_zero_point_kJ_mol": 5.1, "entropy_at_298_K_J_mol_K": -127.7, "parting": ["Ge–H 1.79 Å, order 0.34", "Ti–Cl 2.40 Å, order 0.71"], "forming": ["Ge–Cl 2.47 Å, order 0.47", "Ti–H 1.73 Å, order 0.59"], "other_bonds_between_the_two": ["Ge–Ti 2.99 Å, order 0.26"], "charge_on_the_first_reactants_atoms_e": 0.16, "structure_Å": "Ge 0.00 0.00 0.00; H -1.38 0.22 0.63; H 0.89 -0.83 0.94; H -0.21 -0.59 -1.40; H 1.48 0.63 -0.80; Ti 2.54 1.57 0.19; Cl 3.89 0.02 -0.61; Cl 0.32 2.38 0.55; Cl 3.31 3.39 -0.69; Cl 2.95 1.39 2.33"}]}], "rates": {"°C": [100, 200, 300, 400], "log10_rate_constant_cm3_per_molecule_and_s": {"ωB97M-V": [-33.0, -28.7, -25.9, -23.9], "PW6B95-D3(BJ)": [-31.9, -27.9, -25.2, -23.3], "PBE0-D3(BJ)": [-31.6, -27.6, -25.0, -23.1], "r²SCAN-D4": [-32.8, -28.5, -25.7, -23.7], "CCSD(T)": [-33.7, -29.2, -26.3, -24.2], "range": [2.1, 1.6, 1.3, 1.1]}, "ωB97M-V_log10_chance_per_collision": [-23.5, -19.2, -16.4, -14.5], "ωB97M-V_limited_at_300_°C_by": "a saddle", "ωB97M-V_tunnelling_factor_at_the_highest_saddle": [1.0, 1.0, 1.0, 1.0]}, "run_times": ["search over shapes, conformers and spins, with the learned potential OrbMol-v2, 4 runs (5 atoms): 10 to 32 s each on 4 vCPUs (AMD EPYC, Intel Xeon).", "ωB97X-D3(BJ) relaxations and vibrations, and single points in four functionals, in PySCF, 2 runs (5 atoms): 24 to 82 s each on 4 vCPUs (AMD EPYC).", "ωB97X-D3(BJ) relaxations and vibrations, and single points in four functionals, in PySCF, 2 runs (5 atoms): 83 to 186 s each on 8 vCPUs (AMD EPYC).", "search for a reaction's path, with the learned potential OrbMol-v2, 2 runs (10 atoms): 203 to 355 s each on 16 vCPUs (AMD EPYC).", "ωB97X-D3(BJ) saddle search and vibrations, and single points in four functionals, in PySCF (10 atoms): 2,802 s on 8 vCPUs (AMD EPYC).", "CCSD(T) in a triple-zeta basis, and MP2 in that and a quadruple-zeta one, in PySCF (10 atoms): 1,458 s on 16 vCPUs (AMD EPYC).", "CCSD(T) in a triple-zeta basis, and MP2 in that and a quadruple-zeta one, in PySCF, 2 runs (5 atoms): 41 to 44 s each on 4 vCPUs (AMD EPYC).", "CCSD(T) in a triple-zeta basis, and MP2 in that and a quadruple-zeta one, in PySCF, 2 runs (5 atoms): 206 to 423 s each on 8 vCPUs (AMD EPYC, Intel Xeon)."]}